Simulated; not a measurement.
{"material": "Pm-3m FeNi₃(100) on Fm-3m BaTe(100)", "family": "metals on semiconductors and insulators", "design": {"substrate": "BaTe", "film": "FeNi3", "fit": 1}, "method": "One abrupt interface between two stoichiometric slabs in vacuum, at 0 K, with the film strained to the substrate. Indices are on the axes of each space group's standard setting. Each crystal was relaxed beforehand in r²SCAN+rVV10 in VASP. The learned potential PET-MAD ranked its faces and endings, and with D3 chose the arrangement, and but for magnetic metals and some other magnets set the film's thinning and inner displacements and each slab's far face, which DFT holds as they are. r²SCAN+rVV10 in our DFT code (PAW, 480 eV, dipole correction) relaxed up to 6 Å on each side of the interface, and the same atoms of each slab alone, for up to three pairs of endings. The values are those of the pair with the highest work of separation less the cost of its two cuts, which is the potential's less what the bare slabs gain in DFT. Band edges are those of the unstrained bulk crystals in HSE06, plus any spin–orbit shift from r²SCAN in VASP, lined up by the atoms' potentials in each slab's middle, and followed to the interface along any field there.", "check_against_measurements": {"summary": "The barriers were compared with published measurements on 249 pairs, whatever face was measured and with a pair's two barriers related by its measured gap, and were 0.45 eV off for electrons and 0.53 for holes (root mean square), with the largest misses on wide gaps. Their differences between two substrates under one metal beat predicting none, though for electrons only narrowly without the gaps of over 5 eV, but those between two metals on one substrate didn't: they were 0.44 eV off against 0.38, though 70% of those measured at 0.2 eV or more had the right sign. The works were compared with those of 62 pairs, mostly from liquid drops on ceramics or glass and then raised by 28% (the median by which the solid metals' calculated surface energies exceed their liquids' measured surface tensions), and were 0.76 J/m² too high on average, most of all on nitrides, SiC and diamond, and their differences were worse than predicting none (1.04 against 0.54 J/m²). The dipole is unchecked. Where two metals' barriers were calculated to differ by 0.65 eV or more, the measured difference was typically a third of that, so a ranking of metals is the calculation's, and may not hold in real contacts. The 25 electron barriers that were calculated at 0.6 eV or less, with 1.5 eV or more for holes, were 0.5 eV too low on average. About a fifth of the library was added after this comparison: most of its magnets, ordered alloys and semimetals, every crystal of over 24 atoms, and those with Pr, Nd or a noble gas. Eleven electron barriers with those metals, seven of them Cr's, were then 0.77 eV off, or 0.43 without Cr on BN, which was 2.2 eV too low. Three more were stopped unfinished.", "properties": {"electron barrier": {"bar": "missed, with an error in a change of substrate of 0.63 eV, against a bar of 0.40 and 1.31 for predicting no change", "least_change_taken_as_resolved": "0.65 eV"}, "hole barrier": {"bar": "missed, with an error in a change of substrate of 0.80 eV, against a bar of 0.40 and 1.71 for predicting no change", "least_change_taken_as_resolved": "0.8 eV"}}, "failed": {"a barrier's change between two metals on one substrate": "an error of 0.44 eV, against a bar of 0.40 and 0.38 for predicting no change", "work of separation": "an error in a change of 1.04 J/m², against a bar of 0.45 and 0.54 for predicting no change"}}, "known_limit": "Against measurements of liquid metals on crystals with a gap, this method's works of separation did worse than predicting no change. They are those of ideal, clean faces, and can be many times the measured ones, above all on diamond, SiC and nitrides. Our DFT code often warns that a k-mesh, which is shifted off Γ, lacks the crystal's symmetry. For 107 bulk crystals with that warning, the HSE06 gaps were within 0.1 eV of VASP's. Its effect on the slabs is untested.", "warnings": ["Nothing tests how far the two crystals would react in time, or whether this interface could be grown. Other faces, endings or oxygen contents can give very different values."], "caution": "Some of these results are doubtful; see the notes after them.", "substrate": {"formula": "BaTe", "space_group": "Fm-3m", "lattice_lengths_A": [7.02, 7.02, 7.02], "face": "(100)", "cells_in_the_ending": 1, "outer_planes_before_relaxing": "BaTe, BaTe at 3.5 Å", "on_the_relaxed_bare_face": "each element's outermost atom lies at a depth of 0.0 Å for Te and 0.1 Å for Ba", "hse06_gap_eV": 2.04, "r2scan_rvv10_gap_without_spin_orbit_coupling_eV": 1.92, "spin_orbit_coupling_included": true, "bare_ionisation_energy_eV": 4.57, "bare_electron_affinity_eV": 2.53}, "film": {"formula": "FeNi3", "space_group": "Pm-3m", "lattice_lengths_A": [3.505, 3.505, 3.505], "face": "(100)", "cells_in_the_ending": 1, "outer_planes_before_relaxing": "Ni₂, FeNi at 1.8 Å", "on_the_relaxed_bare_face": "each element's outermost atom lies at a depth of 0.0 Å for Ni and 1.6 Å for Fe", "note": "The lattice lengths are the unstrained crystal's, and the bare levels the strained film's.", "bare_work_function_eV": 4.78}, "fit": "2 cells of FeNi₃(100) on 1 of BaTe(100), with [01-1] along [011], in 24.6 Å² and 44 atoms; the film is strained by +0.2% and +0.2% in the plane and −0.2% along its normal", "values": {"electron_barrier_eV": 0.1, "hole_barrier_eV": 1.95, "work_of_separation_J_per_m2": 1.5, "shortest_distance_across_A": 2.69, "interface_dipole_eV": 2.16}, "standard_errors": {"electron_barrier_eV": 0.2, "hole_barrier_eV": 0.2, "interface_dipole_eV": 0.2}, "definitions": {"electron_barrier_eV": "The substrate's conduction edge less the Fermi level.", "hole_barrier_eV": "The Fermi level less the substrate's valence edge.", "work_of_separation_J_per_m2": "The energy to part the interface into two relaxed slabs, with the film still strained.", "shortest_distance_across_A": "The shortest distance between an atom of the substrate and one of the film.", "interface_dipole_eV": "How far joining raises the film's levels against the substrate's, from where a common vacuum level puts them.", "standard_errors": "Rough allowances for tied endings, a field in a slab, charge in r²SCAN's bands or a semimetal's gap on the k-mesh. They aren't statistical, and leave out the method's own error."}, "search": ["the learned potential PET-MAD, with D3's dispersion, relaxed 32 placings of 2 pairs of endings, and has a work of separation of 1.55 J/m² for this one", "BaTe ends, before relaxing and in one cell of its face, in BaTe, BaTe at 3.5 Å", "FeNi₃ ends, before relaxing and in one cell of its face, in Ni₂, FeNi at 1.8 Å", "the potential has no spin, and was given Cr in place of Fe", "in the search, ferromagnetic FeNi₃ kept its bulk's structure throughout"], "other_endings": ["in the same DFT with FeNi₃ ending in FeNi, Ni₂ at 1.8 Å, which ranks 0.43 J/m² behind: electron barrier 0.13 eV, hole barrier 1.92 eV, dipole +2.18 eV and work of separation 1.08 J/m², with a bare work function of 4.84 eV for FeNi₃ and Ni–Te nearest across (its joined cell's furthest atom, of Te, moved 0.31 Å; less sure, for charge in r²SCAN's own bands)"], "bonding": "shortest distance across 2.69 Å (Ni–Te, the film's atom first); contacts within 1.17 times their covalent radii and 0.7 Å of both atoms' shortest: Ni–Te 16.2 per nm² at 2.69 Å, Ni–Ba 16.2 per nm² at 3.12 Å", "structure": {"cell_A": [[4.964, 0.0, 0.0], [0.0, 4.964, 0.0], [0.0, 0.0, 46.08]], "symbols": "Ba Te Ba Te Ba Te Ba Te Ba Te Ba Te Fe Ni Ni Ni Fe Ni Ni Ni Fe Ni Ni Ni Fe Ni Ni Ni Fe Ni Ni Ni Fe Ni Ni Ni Fe Ni Ni Ni Fe Ni Ni Ni", "substrate_atoms": 12, "positions_from_the_learned_potential_A": [[2.49, 2.49, 7.03], [0.0, 0.0, 6.95], [0.01, 0.01, 10.43], [2.49, 2.49, 10.45], [2.48, 2.48, 13.95], [0.0, 0.0, 13.95], [0.0, 0.0, 17.46], [2.48, 2.48, 17.46], [2.47, 2.47, 20.93], [4.95, 4.95, 20.95], [4.95, 4.95, 24.34], [2.46, 2.47, 24.88], [2.46, 4.95, 39.13], [2.46, 2.47, 39.13], [3.7, 3.71, 37.38], [1.22, 3.71, 37.38], [2.46, 4.95, 35.64], [2.46, 2.47, 35.64], [3.7, 3.71, 33.89], [1.22, 3.71, 33.89], [2.46, 4.95, 32.14], [2.46, 2.47, 32.14], [3.7, 3.71, 30.39], [1.22, 3.71, 30.39], [2.46, 4.95, 28.64], [2.46, 2.47, 28.64], [3.7, 3.71, 26.89], [1.22, 3.71, 26.89], [4.95, 2.47, 39.13], [4.95, 4.95, 39.13], [1.22, 1.23, 37.38], [3.7, 1.23, 37.38], [4.95, 2.47, 35.64], [4.95, 4.95, 35.64], [1.22, 1.23, 33.89], [3.7, 1.23, 33.89], [4.95, 2.47, 32.14], [4.95, 4.95, 32.14], [1.22, 1.23, 30.39], [3.7, 1.23, 30.39], [4.95, 2.47, 28.64], [4.95, 4.95, 28.64], [1.22, 1.23, 26.89], [3.7, 1.23, 26.89]], "relaxed_positions_A": [[2.49, 2.49, 7.03], [0.0, 0.0, 6.95], [0.01, 0.01, 10.43], [2.49, 2.49, 10.45], [2.48, 2.48, 13.95], [0.0, 0.0, 13.95], [0.0, 0.0, 17.46], [2.48, 2.48, 17.46], [2.47, 2.47, 20.97], [4.96, 4.96, 20.91], [4.95, 4.95, 24.35], [2.46, 2.47, 24.88], [2.46, 4.95, 39.12], [2.46, 2.47, 39.12], [3.7, 3.71, 37.37], [1.22, 3.71, 37.37], [2.46, 4.95, 35.62], [2.46, 2.47, 35.62], [3.7, 3.71, 33.87], [1.22, 3.71, 33.87], [2.46, 4.95, 32.12], [2.46, 2.47, 32.12], [3.71, 3.71, 30.38], [1.22, 3.71, 30.38], [2.46, 4.95, 28.6], [2.46, 2.47, 28.68], [3.7, 3.7, 26.93], [1.23, 3.7, 26.93], [4.95, 2.47, 39.12], [4.95, 4.95, 39.12], [1.22, 1.23, 37.37], [3.7, 1.23, 37.37], [4.95, 2.47, 35.62], [4.95, 4.95, 35.62], [1.22, 1.23, 33.87], [3.7, 1.23, 33.87], [4.95, 2.47, 32.12], [4.95, 4.95, 32.12], [1.22, 1.22, 30.38], [3.71, 1.22, 30.38], [4.95, 2.47, 28.6], [4.95, 4.95, 28.59], [1.23, 1.23, 26.93], [3.7, 1.23, 26.93]], "largest_force_eV_per_A": 0.021}, "notes_on_the_results": {"warnings": ["The Fermi level has reached r²SCAN's own conduction band, whose carriers hold it back, so the barriers are less sure. The edges are read just behind the relaxed atoms."]}, "run_times": ["structure search with the learned potential PET-MAD and D3 (44 atoms): 87 s on 16 vCPUs (AMD EPYC).", "r²SCAN+rVV10 potentials and edges of a bulk crystal in our DFT code (2 atoms): 9 s on 16 vCPUs (AMD EPYC).", "HSE06 band edges of a bulk crystal in our DFT code (2 atoms): 9 s on 16 vCPUs (AMD EPYC).", "r²SCAN+rVV10 relaxation of a slab in our DFT code, 5 runs (12 to 44 atoms): 17 to 365 s each on 16 vCPUs (AMD EPYC).", "r²SCAN+rVV10 single point of a slab in our DFT code, 5 runs (12 to 44 atoms): 21 to 450 s each on 16 vCPUs (AMD EPYC)."]}